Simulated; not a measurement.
{"material": "amorphous As₁₈Si₅Se₆₃.₉Te₁₃.₁", "family": "chalcogenide glasses", "design": {"Ge": 0, "As": 18, "Sb": 0, "Si": 5, "Ga": 0, "chalcogens": {"Se": 83, "Te": 17}}, "nominal_atomic_percent": {"As": 18, "Si": 5, "Se": 63.91, "Te": 13.09}, "method": "One small cell of this glass, which a learned potential quenched from the melt. r²SCAN-D3 in the DFT code relaxed the atoms without spin, in a cell whose volume the potential had set, and HSE06 was run on the result. A gap lies between a cell's highest filled and lowest empty levels at Γ. The gap without tail states leaves about four orbitals per hundred atoms out of each band. The formation energy is from the elements' crystals, with no correction. The quench is many orders of magnitude faster than any real melt's, and the glass has no hydrogen or pores, so a deposited film may be denser or lighter. This composition may crystallise or unmix when it is really melted. In tests r²SCAN-D3 lowered the potential's resting cells by 20 to 75 meV/atom, so the potential's structures are approximate.", "check_against_measurements": "None of these values has been checked against measurements.", "atoms_in_the_cell": {"As": 14, "Se": 50, "Si": 4, "Te": 10}, "shows_crystalline_order": false, "formation_energy_ev_per_atom": -0.048, "r2scan_gap_ev": 1.18, "r2scan_gap_without_tail_states_ev": 1.673, "hse06_gap_ev": 1.706, "hse06_gap_without_tail_states_ev": 2.206, "relaxation": {"converged": true, "steps": 40, "energy_change_ev": -3.938, "largest_force_left_ev_per_angstrom": 0.053}, "structure_from_the_learned_potential": {"cubic_cell_side_angstrom": 13.515, "positions_angstrom": {"As": [[9.404, 3.815, 8.934], [3.633, 11.656, 6.956], [0.623, 1.105, 1.5], [10.692, 0.787, 1.85], [6.261, 0.129, 8.16], [6.029, 3.345, 7.575], [11.177, 7.103, 13.018], [10.197, 11.429, 7.747], [8.111, 3.082, 1.475], [6.588, 8.15, 2.285], [13.394, 6.518, 0.493], [1.02, 2.482, 4.717], [2.793, 5.189, 8.132], [2.459, 4.297, 11.756]], "Se": [[0.364, 8.871, 0.946], [11.856, 12.413, 6.256], [4.757, 6.226, 9.128], [13.007, 1.849, 8.379], [7.908, 4.876, 7.37], [5.518, 2.505, 13.295], [10.392, 3.134, 2.332], [10.888, 11.265, 0.749], [7.548, 10.372, 2.489], [4.588, 12.353, 12.613], [12.615, 0.166, 3.147], [10.462, 9.698, 10.689], [3.826, 0.209, 8.166], [5.27, 6.088, 5.321], [9.71, 0.064, 8.795], [8.586, 6.873, 1.774], [0.346, 4.533, 5.842], [11.422, 12.667, 12.455], [6.984, 3.882, 3.482], [6.552, 2.083, 9.571], [2.505, 3.288, 9.584], [4.258, 2.307, 2.988], [3.683, 7.68, 0.373], [11.055, 9.673, 3.446], [1.862, 6.665, 11.311], [5.895, 8.4, 13.5], [5.107, 12.058, 5.061], [8.442, 8.716, 9.99], [0.862, 8.73, 4.72], [0.806, 3.297, 2.465], [3.356, 6.365, 3.97], [1.082, 6.592, 9.11], [6.74, 1.461, 6.2], [4.771, 9.932, 9.728], [1.659, 11.352, 1.99], [10.64, 2.453, 5.845], [10.828, 4.811, 12.36], [12.421, 6.249, 2.703], [1.625, 12.172, 5.698], [4.319, 10.088, 4.033], [3.301, 10.804, 11.433], [7.37, 0.788, 1.853], [1.084, 0.476, 10.902], [3.42, 2.719, 5.086], [11.279, 5.237, 8.301], [2.653, 0.072, 2.393], [8.189, 9.087, 5.968], [8.978, 0.05, 3.388], [12.018, 7.93, 10.903], [8.381, 11.423, 6.161]], "Si": [[12.211, 3.563, 7.082], [2.059, 10.585, 4.105], [12.93, 8.451, 2.967], [11.265, 0.818, 7.313]], "Te": [[0.36, 11.947, 12.154], [3.421, 1.089, 12.163], [8.617, 5.082, 11.168], [5.111, 4.602, 11.911], [4.916, 7.875, 7.17], [10.619, 8.358, 5.622], [8.686, 5.725, 4.025], [4.001, 5.467, 1.645], [8.506, 10.473, 0.135], [7.086, 10.889, 10.146]]}}, "structure_relaxed_by_dft": {"cubic_cell_side_angstrom": 13.515, "positions_angstrom": {"As": [[9.53, 3.501, 8.735], [3.862, 12.09, 6.788], [0.325, 1.042, 1.334], [10.368, 0.693, 1.624], [6.101, 0.569, 8.221], [6.129, 3.707, 7.377], [11.213, 6.606, 12.819], [10.198, 11.272, 7.631], [7.9, 3.33, 1.676], [7.039, 8.103, 2.525], [13.469, 6.439, 0.433], [0.996, 2.615, 4.476], [2.834, 5.454, 8.235], [1.889, 4.291, 11.788]], "Se": [[0.363, 8.815, 0.701], [11.478, 12.324, 5.853], [4.88, 6.05, 9.344], [13.042, 1.6, 8.003], [8.09, 5.071, 7.617], [4.142, 2.366, 0.832], [10.234, 3.132, 1.989], [10.922, 11.1, 0.39], [7.566, 10.392, 2.068], [4.809, 0.233, 11.722], [12.312, 0.132, 2.919], [10.044, 9.415, 10.657], [3.714, 0.773, 7.722], [5.647, 6.556, 5.479], [9.698, 13.465, 8.613], [9.158, 7.014, 2.13], [0.216, 4.59, 5.67], [11.569, 12.204, 11.96], [7.223, 4.228, 3.872], [6.265, 2.582, 9.546], [2.286, 3.529, 9.538], [4.584, 2.447, 3.202], [4.026, 8.114, 0.819], [11.298, 9.909, 3.249], [1.975, 6.723, 11.435], [6.237, 7.424, 0.357], [4.994, 12.337, 4.674], [8.058, 8.345, 9.744], [0.881, 8.664, 4.587], [0.59, 3.273, 2.178], [3.44, 7.169, 4.684], [1.243, 6.978, 9.244], [6.975, 1.674, 6.274], [4.891, 10.167, 11.548], [1.809, 11.337, 2.129], [10.586, 2.458, 5.665], [11.538, 4.372, 12.059], [12.511, 6.257, 2.678], [1.569, 12.065, 5.952], [4.351, 10.009, 4.491], [5.414, 11.897, 13.041], [7.212, 0.971, 1.882], [1.262, 12.757, 9.964], [3.176, 3.634, 4.656], [11.419, 4.982, 8.383], [2.282, 0.11, 2.447], [8.502, 8.69, 5.756], [8.833, 0.086, 3.328], [11.693, 7.766, 10.726], [8.063, 10.99, 6.567]], "Si": [[12.225, 3.439, 6.919], [2.11, 10.603, 4.293], [12.985, 8.476, 2.762], [11.164, 0.713, 7.035]], "Te": [[13.506, 10.795, 10.878], [2.295, 0.469, 11.954], [9.163, 3.824, 11.358], [4.301, 4.463, 12.891], [5.361, 7.886, 7.614], [11.005, 8.729, 5.537], [9.176, 5.823, 4.392], [3.324, 6.181, 2.327], [8.717, 9.807, 13.312], [6.62, 10.431, 9.673]]}}, "run_times": ["a learned potential's quench at 0.5 K/ps in LAMMPS, 4 melts to a run, 4 runs (399 to 401 atoms): 4,193 to 4,306 s each on 4 vCPUs (Intel Xeon).", "a learned potential's quench of 6 small cells in LAMMPS (78 atoms): 222 s on 4 vCPUs (AMD EPYC).", "r²SCAN-D3 relaxation, 6 runs (77 to 80 atoms): 267 to 848 s each on 16 vCPUs (AMD EPYC, Intel Xeon).", "r²SCAN-D3 single point, 6 runs (77 to 80 atoms): 11 to 21 s each on 16 vCPUs (AMD EPYC, Intel Xeon).", "HSE06 single point, 6 runs (77 to 80 atoms): 30 to 79 s each on 16 vCPUs (AMD EPYC, Intel Xeon)."]}